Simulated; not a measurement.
{"formula": "Fr2NaAu2", "space_group": "C2/c", "property": "Bader charges", "method": {"name": "r²SCAN, with Bader's analysis of the density", "program": "our DFT code", "known_error": "In our tests on over 100 crystals, our DFT code's and VASP's mean charges of an element differed by 0.01 e in the median, and by about 0.3 e at most, in perchlorates, where our DFT code's match a calculation with all the electrons."}, "notes": ["A Bader charge is not an oxidation state: in a salt it's usually smaller, and in an alloy it also counts how the atoms share the space.", "Our own script averages the atoms' charges, and gives any maximum of the density on a bond between two like atoms of a non-metal or metalloid to those atoms.", "Electrons between the atoms, as in an electride, count as an atom's unless the density has a maximum there.", "The values leave out spin–orbit coupling.", "The remaining notes are on the crystal's structure and ground state.", "Nearly all the compounds of Fr from which the hull is built are copies of like elements' compounds, so a missing competing phase is likelier than usual."], "structure": {"cell": {"a": 12.515, "b": 7.376, "c": 8.735, "beta": 101.31}, "sites": [["Fr", "8f", 0.1456, 0.1363, 0.1335], ["Na", "4e", 0, 0.5589, 0.25], ["Au", "8f", 0.1489, 0.3422, 0.5134]], "relaxed_in": "r²SCAN", "starting_structure": "a guess, made by putting other elements into another crystal's structure, with its cell estimated from like compounds, by learned potentials and a fit to DFT's volumes"}, "values": {"mean_charges_e": {"Fr": 0.64, "Na": 0.76, "Au": -1.02}, "mean_basin_volumes_Å3": {"Fr": 46.8, "Na": 13.2, "Au": 45.4}}, "ground_state": {"method": "r²SCAN", "program": "our DFT code", "energy_above_hull_meV_per_atom": 35, "magnetic_order": "none"}, "run_times": {"this_property": ["Our DFT code, r²SCAN single point with Bader charges (10 atoms, 245 k-points): 31 s on 16 vCPUs (Intel Xeon)."]}}